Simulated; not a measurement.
{"formula": "Lu4Zr3O12", "space_group": "P1", "property": "elastic stiffness", "method": {"name": "r²SCAN, from the stresses under strains of about 1% with the atoms relaxed, at 0 K", "program": "dft", "known_error": "In our tests of r²SCAN on semiconductors and insulators without moments, the bulk modulus was typically 6% from the measured one (167 crystals), and the shear modulus 4%, mostly too high (57)."}, "notes": ["The constants are the independent ones, in Voigt's notation, with x along a and y in the plane of a and b.", "The first three moduli are a polycrystal's, as Hill's means of Reuss's and Voigt's bounds, and they give the sound speeds and the Debye temperature. The hydrostatic bulk modulus is a single crystal's, in the limit of zero pressure. The minimum conductivity is Cahill's estimate of what vibrations alone would carry in the same solid fully disordered, at high temperature, and isn't the crystal's.", "An elastically stable crystal can still have unstable vibrations.", "The remaining notes are on the crystal's structure and ground state.", "The gap in r²SCAN is typically 20 to 30% too narrow, by our tests."], "values": {"bulk_modulus_GPa": 185, "shear_modulus_GPa": 81.5, "young_modulus_GPa": 213, "poisson_ratio": 0.31, "elastically_stable": true, "elastic_constants_GPa": {"C11": 299, "C12": 146, "C13": 144, "C22": 280, "C23": 127, "C33": 262, "C44": 88.5, "C55": 98.8, "C66": 92.8, "C14": -11.9, "C15": 5.1, "C16": -3.9, "C24": -8.6, "C25": -10.0, "C26": 18.4, "C34": 19.4, "C35": 1.9, "C36": -15.0, "C45": -2.4, "C46": 3.4, "C56": 2.9}, "density_g_per_cm3": 8.06, "hydrostatic_bulk_modulus_GPa": 185, "bulk_modulus_bounds_GPa": [185, 186], "shear_modulus_bounds_GPa": [78.6, 84.3], "universal_anisotropy_index": 0.37, "bulk_over_shear_modulus": 2.28, "young_moduli_along_x_y_z_GPa": [189, 182, 165], "linear_compressibilities_along_x_y_z_per_TPa": [1.38, 1.87, 2.16], "longitudinal_sound_speed_km_per_s": 6.04, "transverse_sound_speed_km_per_s": 3.18, "mean_sound_speed_km_per_s": 3.56, "debye_temperature_K": 454, "minimum_lattice_thermal_conductivity_W_per_m_K": 1.3}, "structure": {"cell": {"a": 6.299, "b": 6.316, "c": 6.323, "alpha": 99.11, "beta": 99.59, "gamma": 99.35}, "sites": [["Lu", "1a", 0, 0, 0], ["Lu", "1a", 0.0888, 0.5499, 0.2497], ["Lu", "1a", 0.5334, 0.2961, 0.1751], ["Lu", "1a", 0.7014, 0.8251, 0.469], ["Zr", "1a", 0.2505, 0.0791, 0.5487], ["Zr", "1a", 0.3924, 0.6916, 0.8607], ["Zr", "1a", 0.7807, 0.3843, 0.7216], ["O", "1a", 0.0733, 0.5954, 0.9026], ["O", "1a", 0.2138, 0.256, 0.2942], ["O", "1a", 0.3155, 0.7618, 0.544], ["O", "1a", 0.3358, 0.0069, 0.9359], ["O", "1a", 0.4482, 0.3698, 0.7642], ["O", "1a", 0.4697, 0.6304, 0.1752], ["O", "1a", 0.5707, 0.1211, 0.4586], ["O", "1a", 0.7136, 0.7542, 0.8036], ["O", "1a", 0.817, 0.5025, 0.442], ["O", "1a", 0.8163, 0.2733, 0.0268], ["O", "1a", 0.9744, 0.125, 0.6782], ["O", "1a", 0.9806, 0.8699, 0.2945]], "relaxed_in": "r²SCAN", "starting_structure": "a guess, made by putting other elements into another crystal's structure, and relaxing or resizing it with learned potentials"}, "ground_state": {"method": "r²SCAN", "program": "dft", "energy_above_hull_meV_per_atom": 0, "magnetic_order": "none"}, "run_times": {"this_property": ["r²SCAN relaxation in a fixed cell for the elastic constants, 13 runs (19 atoms, 96 k-points): from 16 s (1 step) to 49 s (5 steps) on 16 vCPUs (AMD EPYC), summing to 9.1 min."]}}